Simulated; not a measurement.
{"material": "R3c BiFeO₃(11-20) on Pnma SrHfO₃(001)", "family": "junctions of semiconductors and insulators", "design": {"substrate": "SrHfO3", "film": "BiFeO3", "fit": 1}, "method": "One abrupt interface between two stoichiometric slabs in vacuum, at 0 K, with the film strained to the substrate. Indices are on the axes of each space group's standard setting. Each crystal was relaxed beforehand in r²SCAN+rVV10 in VASP. The learned potential PET-MAD ranked its faces and endings, and with D3 chose the arrangement, and but for magnetic metals and some other magnets set the film's thinning and inner displacements and each slab's far face, which DFT holds as they are. r²SCAN+rVV10 in our DFT code (PAW, 480 eV, dipole correction) relaxed up to 6 Å on each side of the interface, and the same atoms of each slab alone, for up to three pairs of endings. The values are those of the pair with the highest work of separation less the cost of its two cuts, which is the potential's less what the bare slabs gain in DFT. Band edges are those of the unstrained bulk crystals in HSE06, plus any spin–orbit shift from r²SCAN in VASP, lined up by the atoms' potentials in each slab's middle, and followed to the interface along any field there.", "check_against_measurements": {"summary": "The valence offsets were compared with published measurements on 103 pairs, whatever face was measured, and the conduction offsets on 40, many of them derived from measured gaps. They were 0.91 and 0.93 eV off (root mean square). Half of the valence offsets were within 0.38 eV, but 19 missed by over 1 eV, and the worst by 3.9 eV. Sorted afterwards, those with a face that is said to be made neutral by a partly filled plane, or with a warning of a field, did no better than predicting no change, and those with a gap of over 6 eV were about 1.2 eV off. The work and the dipole are unchecked. About a fifth of the library was added after this comparison: most of its magnets, ordered alloys and semimetals, every crystal of over 24 atoms, and those with Pr, Nd or a noble gas.", "properties": {"valence offset": {"bar": "missed, with a mean error in a change of 0.92 eV, against a bar of 0.35 and 1.76 for predicting no change", "least_change_taken_as_resolved": "0.95 eV"}, "conduction offset": {"bar": "missed, with a mean error in a change of 0.70 eV, against a bar of 0.35 and 1.42 for predicting no change", "least_change_taken_as_resolved": "0.95 eV"}}}, "known_limit": "Our DFT code often warns that a k-mesh, which is shifted off Γ, lacks the crystal's symmetry. For 107 bulk crystals with that warning, the HSE06 gaps were within 0.1 eV of VASP's. Its effect on the slabs is untested.", "warnings": ["HSE06 can miss a magnet's gap by over 1 eV. It makes those of iron(III)'s and chromium(III)'s oxides too wide, and those of manganese(II)'s compounds too narrow.", "Nothing tests how far the two crystals would react in time, or whether this interface could be grown. Other faces, endings or oxygen contents can give very different values."], "caution": "Some of these results are doubtful; see the notes after them.", "substrate": {"formula": "SrHfO3", "space_group": "Pnma", "lattice_lengths_A": [5.779, 8.146, 5.761], "face": "(001)", "cells_in_the_ending": 1, "outer_planes_before_relaxing": "O₂, O at 0.9 Å, Sr₂Hf₂ at 1.3 Å, O at 1.7 Å", "on_the_relaxed_bare_face": "each element's outermost atom lies at a depth of 0.0 Å for O, 0.7 Å for Sr and 1.0 Å for Hf", "hse06_gap_eV": 5.74, "r2scan_rvv10_gap_without_spin_orbit_coupling_eV": 4.77, "spin_orbit_coupling_included": true, "bare_ionisation_energy_eV": 7.18, "bare_electron_affinity_eV": 1.43}, "film": {"formula": "BiFeO3", "space_group": "R3c", "lattice_lengths_A": [5.558, 5.558, 13.717], "face": "(11-20)", "cells_in_the_ending": 1, "outer_planes_before_relaxing": "O, O at 0.4 Å, O at 1.1 Å, Bi₂Fe₂ at 1.5 Å (the cut goes through a plane of O₃, and leaves it partly filled, with O)", "on_the_relaxed_bare_face": "each element's outermost atom lies at a depth of 0.0 Å for O, 1.0 Å for Bi and 1.5 Å for Fe", "space_group_note": "The group is that without the spins. The cell was relaxed in a magnetic order of lower symmetry.", "note": "The lattice lengths are the unstrained crystal's, and the bare levels the strained film's.", "hse06_gap_eV": 3.38, "r2scan_rvv10_gap_without_spin_orbit_coupling_eV": 1.89, "spin_orbit_coupling_included": false, "bare_ionisation_energy_eV": 7.17, "bare_electron_affinity_eV": 3.79}, "fit": "1 cell of BiFeO₃(11-20) on 1 of SrHfO₃(001), with [1-10-1] along [100], in 47.1 Å² and 140 atoms; the film is strained by +3.8% and +3.0% in the plane and −2.2% along its normal", "values": {"valence_offset_eV": 0.69, "conduction_offset_eV": -1.67, "work_of_separation_J_per_m2": 2.72, "shortest_distance_across_A": 1.9, "interface_dipole_eV": 0.69, "alignment": "straddling (type I), with the lower conduction edge in BiFeO₃ and the higher valence edge in BiFeO₃"}, "standard_errors": {"work_of_separation_J_per_m2": 0.04, "valence_offset_eV": 0.09, "conduction_offset_eV": 0.09, "interface_dipole_eV": 0.31, "shortest_distance_across_A": 0.07}, "definitions": {"valence_offset_eV": "The film's valence edge less the substrate's.", "conduction_offset_eV": "The film's conduction edge less the substrate's.", "work_of_separation_J_per_m2": "The energy to part the interface into two relaxed slabs, with the film still strained.", "shortest_distance_across_A": "The shortest distance between an atom of the substrate and one of the film.", "interface_dipole_eV": "How far joining raises the film's levels against the substrate's, from where a common vacuum level puts them.", "standard_errors": "Rough allowances for tied endings, a field in a slab, charge in r²SCAN's bands or a semimetal's gap on the k-mesh. They aren't statistical, and leave out the method's own error."}, "search": ["the learned potential PET-MAD, with D3's dispersion, relaxed 126 placings of 6 pairs of endings, and has a work of separation of 2.73 J/m² for this one", "SrHfO₃ ends, before relaxing and in one cell of its face, in O₂, O at 0.9 Å, Sr₂Hf₂ at 1.3 Å, O at 1.7 Å", "BiFeO₃ ends, before relaxing and in one cell of its face, in O, O at 0.4 Å, O at 1.1 Å, Bi₂Fe₂ at 1.5 Å (the cut goes through a plane of O₃, and leaves it partly filled, with O)", "the potential has no spin, and was given Ga in place of Fe"], "other_endings": ["in the same DFT with SrHfO₃ ending in O, O at 0.4 Å, O at 1.2 Å, Sr₂Hf₂ at 1.6 Å (the cut goes through a plane of O₂, and leaves it partly filled, with O) and BiFeO₃ ending in O, O at 0.4 Å, O at 1.3 Å, Bi₂Fe₂ at 1.7 Å (the cut goes through a plane of O₂, and leaves it partly filled, with O), which ranks 0.07 J/m² behind: valence offset +0.86 eV, conduction offset −1.50 eV, dipole +0.07 eV and work of separation 2.77 J/m², with a bare ionisation energy of 7.42 eV for SrHfO₃, a bare ionisation energy of 6.63 eV for BiFeO₃ and Fe–O nearest across (its joined cell's furthest atom, of O, moved 2.55 Å; less sure, for a rearranged joined cell and a rearranged bare slab)", "in the same DFT with BiFeO₃ ending in O, O at 0.4 Å, O at 1.3 Å, Bi₂Fe₂ at 1.7 Å (the cut goes through a plane of O₂, and leaves it partly filled, with O), which ranks 0.07 J/m² behind: valence offset +0.77 eV, conduction offset −1.59 eV, dipole +0.22 eV and work of separation 2.64 J/m², with a bare ionisation energy of 6.63 eV for BiFeO₃ and Fe–O nearest across (its joined cell's furthest atom, of O, moved 0.34 Å; less sure, for a rearranged bare slab)", "another pair of endings ties with the first, in this ranking or in the potential's alone, so its values could have come first"], "bonding": "shortest distance across 1.90 Å (Fe–O, the film's atom first); contacts within 1.17 times their covalent radii and 0.7 Å of both atoms' shortest: Fe–O 4.2 per nm² at 1.90–1.91 Å, O–Hf 4.2 per nm² at 2.07–2.09 Å, Bi–O 2.1 per nm² at 2.50 Å, O–Sr 4.2 per nm² at 2.53 Å", "magnetism": ["bulk BiFeO₃ is antiferromagnetic, with 4.0 µB on Fe, which came lowest from 6 collinear starts in VASP's r²SCAN before it was relaxed, by 89 meV for each magnetic atom; longer and non-collinear orders weren't tried, and the real crystal's may differ", "in our DFT code's spheres, which differ from VASP's, its magnetic atoms nearest the interface have 3.8 µB on Fe, against 3.5 to 3.7 µB on Fe at the bare face; inside the slab they have 3.7 µB on Fe", "BiFeO₃'s cells are counted as magnetic ones, and its slab's moments needn't cancel", "BiFeO₃'s edges leave out spin–orbit coupling", "with spins started as in the bulk, the joined cell has 0.0 µB, and its parts 0.0"], "moments_of_the_structures_atoms_bohr_magnetons": [0.0, 0.0, 0.0, 0.0, -0.0, -0.0, 0.0, 0.0, 0.0, 0.0, 0.0, 0.0, 0.0, 0.0, -0.0, -0.0, 0.0, 0.0, 0.0, 0.0, 0.0, 0.0, 0.0, -0.0, -0.0, -0.0, -0.0, 0.0, 0.0, 0.0, 0.0, 0.0, 0.0, -0.0, -0.0, -0.0, -0.0, 0.0, -0.0, 0.0, -0.0, 0.0, 0.0, -0.0, 0.0, -0.0, -0.0, 0.0, -0.0, 0.0, -0.0, 0.0, -0.0, 0.0, 0.0, -0.0, -0.0, 0.0, -0.01, 0.0, -0.0, 0.0, 0.0, -0.0, 0.01, -0.01, -0.0, 0.0, -0.17, 0.17, -0.19, 0.1, -0.07, 0.0, -0.0, 3.62, -3.5, 0.13, -0.0, 0.08, 0.02, -0.08, -0.11, -0.0, 0.0, 3.69, -3.69, 0.09, 0.05, 0.05, -0.09, -0.08, -0.08, -0.0, 0.0, 3.73, -3.72, 0.09, 0.08, 0.07, -0.06, -0.08, -0.09, -0.0, 0.0, 3.73, -3.73, 0.09, 0.08, 0.06, -0.07, -0.08, -0.09, -0.0, 0.0, 3.73, -3.74, 0.09, 0.08, 0.06, -0.06, -0.07, -0.09, -0.0, 0.0, 3.73, -3.74, 0.09, 0.08, 0.09, -0.07, -0.09, -0.05, -0.0, 0.0, 3.76, -3.75, 0.06, -0.07, 0.07], "structure": {"cell_A": [[5.779, 0.0, 0.0], [0.0, 8.146, 0.0], [0.0, 0.0, 51.84]], "symbols": "O O O Sr Hf Hf Sr O O O O O O Sr Hf Hf Sr O O O O O O Sr Hf Hf Sr O O O O O O Sr Hf Hf Sr O O O O O O Sr Hf Hf Sr O O O O O O Sr Hf Hf Sr O O O O O O Sr Hf Hf Sr O O O O O O Bi Bi Fe Fe O O O O O O Bi Bi Fe Fe O O O O O O Bi Bi Fe Fe O O O O O O Bi Bi Fe Fe O O O O O O Bi Bi Fe Fe O O O O O O Bi Bi Fe Fe O O O O O O Bi Bi Fe Fe O O O", "substrate_atoms": 70, "positions_from_the_learned_potential_A": [[1.9, 4.03, 6.66], [1.9, 0.05, 6.66], [5.58, 6.11, 7.19], [3.04, 2.04, 7.52], [0.24, 8.1, 7.62], [0.23, 4.12, 7.62], [3.02, 6.11, 7.37], [5.6, 2.04, 7.61], [4.12, 4.26, 8.78], [4.12, 7.96, 8.78], [1.13, 4.31, 9.35], [1.13, 7.91, 9.35], [2.74, 2.04, 10.05], [5.61, 6.11, 10.47], [2.92, 0.01, 10.42], [2.92, 4.07, 10.42], [0.15, 2.04, 10.48], [2.98, 6.11, 10.81], [4.52, 3.78, 11.71], [4.52, 0.29, 11.71], [1.63, 3.78, 12.08], [1.63, 0.29, 12.08], [0.08, 6.11, 12.94], [3.03, 2.04, 13.3], [0.0, 0.0, 13.33], [0.0, 4.07, 13.33], [2.75, 6.11, 13.36], [5.7, 2.04, 13.73], [4.15, 4.36, 14.59], [4.15, 7.85, 14.59], [1.26, 4.36, 14.96], [1.26, 7.85, 14.96], [2.81, 2.04, 15.82], [5.64, 6.11, 16.18], [2.89, 0.0, 16.21], [2.89, 4.07, 16.21], [0.14, 2.04, 16.24], [2.97, 6.11, 16.61], [4.52, 3.78, 17.47], [4.52, 0.29, 17.47], [1.63, 3.78, 17.84], [1.63, 0.29, 17.84], [0.08, 6.11, 18.7], [3.03, 2.04, 19.07], [0.0, 0.0, 19.1], [0.0, 4.07, 19.1], [2.75, 6.11, 19.13], [5.7, 2.04, 19.49], [4.15, 4.36, 20.35], [4.15, 7.85, 20.35], [1.27, 4.39, 20.7], [1.27, 7.82, 20.69], [2.78, 2.04, 21.55], [5.64, 6.1, 21.95], [2.88, 0.0, 21.98], [2.88, 4.07, 21.99], [0.14, 2.03, 22.02], [3.0, 6.11, 22.38], [4.51, 3.75, 23.22], [4.49, 0.3, 23.25], [1.59, 3.81, 23.58], [1.57, 0.29, 23.53], [0.02, 6.1, 24.48], [2.95, 2.06, 24.87], [5.76, 0.0, 24.85], [5.72, 4.08, 24.86], [2.81, 6.12, 24.91], [0.01, 2.03, 25.21], [4.03, 4.22, 26.03], [4.21, 7.93, 26.18], [2.14, 3.53, 45.18], [1.31, 0.17, 44.86], [2.63, 6.2, 44.12], [0.4, 6.54, 43.98], [0.77, 2.28, 44.23], [2.77, 8.07, 43.56], [2.74, 4.4, 43.7], [2.62, 1.76, 43.24], [1.03, 4.27, 42.78], [4.42, 7.7, 42.67], [1.32, 7.54, 42.31], [3.95, 4.1, 42.33], [5.52, 1.99, 41.46], [3.31, 2.28, 41.12], [3.34, 6.24, 41.04], [0.06, 4.07, 41.18], [5.75, 0.12, 41.16], [5.48, 5.95, 40.75], [3.99, 8.14, 40.04], [1.52, 3.69, 39.91], [4.41, 3.69, 39.7], [1.06, 0.04, 39.58], [2.63, 6.04, 38.81], [0.39, 6.39, 38.47], [0.39, 2.32, 38.45], [2.92, 0.07, 38.43], [2.93, 4.14, 38.49], [2.63, 1.97, 38.1], [1.06, 4.11, 37.33], [4.4, 7.77, 37.22], [1.52, 7.77, 36.98], [3.95, 4.11, 36.86], [5.52, 1.97, 36.1], [3.28, 2.32, 35.75], [3.28, 6.4, 35.73], [0.04, 4.14, 35.71], [0.04, 0.07, 35.77], [5.52, 6.04, 35.39], [3.95, 0.04, 34.62], [1.51, 3.69, 34.5], [4.41, 3.69, 34.27], [1.06, 0.04, 34.15], [2.63, 6.04, 33.38], [0.39, 6.39, 33.04], [0.39, 2.32, 33.02], [2.92, 0.07, 32.99], [2.93, 4.14, 33.06], [2.63, 1.97, 32.67], [1.06, 4.11, 31.9], [4.38, 7.77, 31.77], [1.5, 7.76, 31.58], [3.96, 4.1, 31.45], [5.48, 1.98, 30.62], [3.23, 2.34, 30.31], [3.26, 6.4, 30.31], [5.75, 4.13, 30.34], [5.77, 0.1, 30.41], [5.53, 6.03, 30.03], [3.97, 8.14, 29.15], [1.42, 3.69, 29.12], [4.32, 3.71, 28.87], [1.04, 0.07, 28.83], [2.6, 6.04, 27.98], [0.41, 6.38, 27.78], [0.44, 2.27, 27.72], [2.94, 0.06, 27.55], [2.94, 4.12, 27.58], [2.6, 1.98, 27.38], [1.25, 4.17, 26.5], [1.46, 7.78, 26.3]], "relaxed_positions_A": [[1.9, 4.03, 6.66], [1.9, 0.05, 6.66], [5.58, 6.11, 7.19], [3.04, 2.04, 7.52], [0.24, 8.1, 7.62], [0.23, 4.12, 7.62], [3.02, 6.11, 7.37], [5.6, 2.04, 7.61], [4.12, 4.26, 8.78], [4.12, 7.96, 8.78], [1.13, 4.31, 9.35], [1.13, 7.91, 9.35], [2.74, 2.04, 10.05], [5.61, 6.11, 10.47], [2.92, 0.01, 10.42], [2.92, 4.07, 10.42], [0.15, 2.04, 10.48], [2.98, 6.11, 10.81], [4.52, 3.78, 11.71], [4.52, 0.29, 11.71], [1.63, 3.78, 12.08], [1.63, 0.29, 12.08], [0.08, 6.11, 12.94], [3.03, 2.04, 13.3], [0.0, 0.0, 13.33], [0.0, 4.07, 13.33], [2.75, 6.11, 13.36], [5.7, 2.04, 13.73], [4.15, 4.36, 14.59], [4.15, 7.85, 14.59], [1.26, 4.36, 14.96], [1.26, 7.85, 14.96], [2.81, 2.04, 15.82], [5.64, 6.11, 16.18], [2.89, 0.0, 16.21], [2.89, 4.07, 16.21], [0.14, 2.04, 16.24], [2.97, 6.11, 16.61], [4.52, 3.78, 17.47], [4.52, 0.29, 17.47], [1.63, 3.78, 17.84], [1.63, 0.29, 17.84], [0.08, 6.11, 18.7], [3.03, 2.04, 19.07], [0.0, 0.0, 19.1], [0.0, 4.07, 19.1], [2.75, 6.11, 19.13], [5.7, 2.04, 19.49], [4.15, 4.36, 20.35], [4.15, 7.85, 20.35], [1.26, 4.38, 20.72], [1.27, 7.82, 20.7], [2.78, 2.04, 21.56], [5.63, 6.1, 21.93], [2.88, -0.0, 21.97], [2.88, 4.07, 21.98], [0.14, 2.03, 22.0], [3.0, 6.11, 22.38], [4.51, 3.71, 23.22], [4.47, 0.32, 23.26], [1.6, 3.82, 23.6], [1.56, 0.29, 23.53], [-0.05, 6.09, 24.45], [2.98, 2.04, 24.85], [5.76, 0.0, 24.84], [5.73, 4.08, 24.84], [2.84, 6.12, 24.9], [0.04, 2.03, 25.26], [4.01, 4.21, 26.01], [4.2, 7.94, 26.18], [2.13, 3.55, 45.25], [1.3, 0.18, 44.93], [2.62, 6.21, 44.19], [0.39, 6.55, 44.05], [0.77, 2.29, 44.3], [2.76, 8.08, 43.63], [2.73, 4.41, 43.77], [2.61, 1.77, 43.31], [1.03, 4.28, 42.85], [4.41, 7.71, 42.74], [1.31, 7.56, 42.38], [3.95, 4.12, 42.4], [5.51, 2.01, 41.53], [3.3, 2.29, 41.19], [3.33, 6.25, 41.11], [0.05, 4.09, 41.25], [5.74, 0.13, 41.23], [5.47, 5.96, 40.82], [3.98, 8.15, 40.11], [1.51, 3.7, 39.98], [4.4, 3.71, 39.77], [1.05, 0.05, 39.65], [2.62, 6.05, 38.88], [0.38, 6.41, 38.54], [0.38, 2.34, 38.52], [2.92, 0.08, 38.5], [2.92, 4.15, 38.56], [2.62, 1.98, 38.17], [1.05, 4.12, 37.4], [4.39, 7.78, 37.29], [1.51, 7.78, 37.05], [3.94, 4.12, 36.93], [5.51, 1.98, 36.17], [3.27, 2.33, 35.82], [3.27, 6.41, 35.8], [0.03, 4.16, 35.78], [0.03, 0.08, 35.84], [5.51, 6.05, 35.46], [3.94, 0.05, 34.69], [1.5, 3.71, 34.57], [4.4, 3.71, 34.34], [1.05, 0.05, 34.22], [2.62, 6.05, 33.45], [0.38, 6.41, 33.11], [0.38, 2.34, 33.09], [2.92, 0.08, 33.06], [2.92, 4.15, 33.13], [2.62, 1.98, 32.74], [1.05, 4.12, 31.97], [4.37, 7.75, 31.86], [1.49, 7.74, 31.62], [3.94, 4.14, 31.48], [5.49, 1.99, 30.72], [3.25, 2.36, 30.36], [3.28, 6.42, 30.36], [5.77, 4.13, 30.37], [5.79, 0.09, 30.43], [5.53, 6.04, 30.08], [4.01, 8.18, 29.21], [1.46, 3.67, 29.16], [4.35, 3.68, 28.89], [1.09, 0.09, 28.82], [2.61, 6.05, 28.02], [0.44, 6.37, 27.78], [0.45, 2.29, 27.71], [2.94, 0.06, 27.59], [2.97, 4.1, 27.6], [2.6, 1.99, 27.35], [1.16, 4.23, 26.54], [1.42, 7.71, 26.26]], "largest_force_eV_per_A": 0.069}, "notes_on_the_results": {"warnings": ["BiFeO₃'s bare levels, and so the dipole, are those of its partly filled plane, and may be far from a real surface's. So may the line-up, where the crystals hardly bond."]}, "run_times": ["structure search with the learned potential PET-MAD and D3 (140 atoms): 964 s on 16 vCPUs (AMD EPYC).", "r²SCAN+rVV10 potentials and edges of a bulk crystal in our DFT code, 2 runs (10 to 20 atoms): 13 to 40 s each on 16 vCPUs (AMD EPYC).", "HSE06 band edges of a bulk crystal in our DFT code (20 atoms): 32 s on 60 vCPUs (AMD EPYC).", "HSE06 band edges of a bulk crystal in our DFT code (10 atoms): 28 s on 16 vCPUs (AMD EPYC).", "r²SCAN+rVV10 relaxation of a slab in our DFT code, 7 runs (70 to 140 atoms): 62 to 1,416 s each on 16 vCPUs (AMD EPYC, Intel Xeon).", "r²SCAN+rVV10 single point of a slab in our DFT code, 3 runs (140 atoms): 196 to 340 s each on 60 vCPUs (AMD EPYC, Intel Xeon).", "r²SCAN+rVV10 single point of a slab in our DFT code, 4 runs (70 atoms): 66 to 182 s each on 16 vCPUs (AMD EPYC, Intel Xeon)."]}